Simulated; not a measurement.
{"series": "Reactions of CrO2Cl2 in the gas: exchange at Cr–Cl", "what_changes": "the other molecule", "about": "These values are gathered from the members' own records, and the series may have further members that aren't given here. A pair of members is compared in the methods that have both. The methods disagree on it if two put it in opposite orders, each by more than any stated margin, and it's otherwise too close to tell if one is within that margin. Signs are counted likewise. A percentage is null where the mean size is within the margin. Agreement between methods doesn't show that they're right.", "quantities": [{"quantity": "the reaction's enthalpy at 298 K, in kJ/mol", "methods_and_checks": ["Single points in def2-TZVPD in PySCF, on ωB97X-D3(BJ) structures (or in a few cases ωB97X-V's) that the learned potential OrbMol-v2 proposed, with harmonic thermal terms. Each is one reaction of free molecules in the gas, which was listed by rule, and the pair may react faster in another way. Against measurements on small molecules, ωB97M-V missed three of our five marks. Its reaction enthalpies are off by 7 kJ/mol on average (8%) in 27 cases with no transition metal, which passed, and by 20 (24%) in 14 with one, which missed. Its 16 rates of abstraction are off threefold on average, which passed. Its 12 other rates are off twentyfold, and their changes between like cases by 106%, which missed. The worst are its only two of transition metals: Ti(NMe2)4 with NH3 is ten million times too slow, for no known reason, and Fe(CO)4 with H2, which changes spin, 20,000 times too fast. Its 20 activation energies are off by 7 kJ/mol (42%), which missed. In that order CCSD(T), which lacks that Ti case, is off by 6%, 16%, elevenfold, eightfold and 21%. Four more cases have no calculated rate. Nearly all the rates are of silanes and germanes, and none is of Mo, W, Ru, Rh or Ir, nor of an exchange between centres, a silylation, an addition to an oxo or a transfer of O."], "members": [{"member": "CrO2Cl2 + (CH3)2NNH2 → CrO2(CH3N(CH3)NH)Cl + HCl", "note": "Its own record has doubts.", "ωB97M-V": -45.5, "PW6B95-D3(BJ)": -38.8, "PBE0-D3(BJ)": -37.8, "r²SCAN-D4": -33.1}, {"member": "CrO2Cl2 + (CH3)3CNH2 → CrO2((CH3)3CNH)Cl + HCl", "ωB97M-V": -12.8, "PW6B95-D3(BJ)": -11.4, "PBE0-D3(BJ)": -12.2, "r²SCAN-D4": -9.3}, {"member": "CrO2Cl2 + Al(C2H5)3 → CrO2(C2H5)Cl + Al(C2H5)2Cl", "note": "Its own record has doubts.", "ωB97M-V": -121.8, "PW6B95-D3(BJ)": -114.5, "PBE0-D3(BJ)": -111.5, "r²SCAN-D4": -102.3}, {"member": "CrO2Cl2 + Al(CH3)3 → CrO2(CH3)Cl + Al(CH3)2Cl", "note": "Its own record has doubts.", "ωB97M-V": -99.0, "PW6B95-D3(BJ)": -90.0, "PBE0-D3(BJ)": -87.7, "r²SCAN-D4": -77.7}, {"member": "CrO2Cl2 + Al(N(CH3)2)3 → CrO2(N(CH3)2)Cl + Al(N(CH3)2)2Cl", "note": "Its own record has doubts.", "ωB97M-V": -107.3, "PW6B95-D3(BJ)": -107.2, "PBE0-D3(BJ)": -110.8, "r²SCAN-D4": -109.5}, {"member": "CrO2Cl2 + AlH(CH3)2 → CrH(O)2Cl + Al(CH3)2Cl", "note": "Its own record has doubts.", "ωB97M-V": -99.0, "PW6B95-D3(BJ)": -83.0, "PBE0-D3(BJ)": -81.2, "r²SCAN-D4": -66.4}, {"member": "CrO2Cl2 + AlH3 → CrH(O)2Cl + AlH2Cl", "note": "Its own record has doubts.", "ωB97M-V": -89.7, "PW6B95-D3(BJ)": -74.0, "PBE0-D3(BJ)": -71.7, "r²SCAN-D4": -57.4}, {"member": "CrO2Cl2 + AlI3 → CrO2ClI + AlClI2", "note": "Its own record has doubts.", "ωB97M-V": -21.5, "PW6B95-D3(BJ)": -23.0, "PBE0-D3(BJ)": -20.1, "r²SCAN-D4": -21.3}, {"member": "CrO2Cl2 + BH3 → CrH(O)2Cl + BH2Cl", "note": "Its own record has doubts.", "ωB97M-V": -25.4, "PW6B95-D3(BJ)": -12.3, "PBE0-D3(BJ)": -11.5, "r²SCAN-D4": 6.6}, {"member": "CrO2Cl2 + CH3CH(CH3)OH → CrO2(CH3CH(CH3)O)Cl + HCl", "ωB97M-V": -13.6, "PW6B95-D3(BJ)": -12.2, "PBE0-D3(BJ)": -11.6, "r²SCAN-D4": -18.8}, {"member": "CrO2Cl2 + CH3OH → CrO2(CH3O)Cl + HCl", "ωB97M-V": -8.1, "PW6B95-D3(BJ)": -4.5, "PBE0-D3(BJ)": -5.5, "r²SCAN-D4": -13.9}, {"member": "CrO2Cl2 + H2O2 → CrO2(OOH)Cl + HCl", "ωB97M-V": 5.2, "PW6B95-D3(BJ)": 7.9, "PBE0-D3(BJ)": 6.9, "r²SCAN-D4": -9.3}, {"member": "CrO2Cl2 + HCOOH → CrO2(HCOO)Cl + HCl", "ωB97M-V": 34.3, "PW6B95-D3(BJ)": 39.7, "PBE0-D3(BJ)": 40.6, "r²SCAN-D4": 34.2}, {"member": "CrO2Cl2 + HI → CrO2ClI + HCl", "ωB97M-V": -9.4, "PW6B95-D3(BJ)": -15.1, "PBE0-D3(BJ)": -14.4, "r²SCAN-D4": -9.5}, {"member": "CrO2Cl2 + HN(CH3)2 → CrO2(N(CH3)2)Cl + HCl", "ωB97M-V": -26.6, "PW6B95-D3(BJ)": -25.1, "PBE0-D3(BJ)": -27.1, "r²SCAN-D4": -27.0}, {"member": "CrO2Cl2 + N2H4 → CrO2(NH2NH)Cl + HCl", "note": "Its own record has doubts.", "ωB97M-V": -15.6, "PW6B95-D3(BJ)": -9.0, "PBE0-D3(BJ)": -9.6, "r²SCAN-D4": -6.5}, {"member": "CrO2Cl2 + Si2Cl6 → CrO2(SiCl3)Cl + SiCl4", "note": "Its own record has doubts.", "ωB97M-V": -63.8, "PW6B95-D3(BJ)": -42.6, "PBE0-D3(BJ)": -34.1, "r²SCAN-D4": -15.4}, {"member": "CrO2Cl2 + Si2H6 → CrH(O)2Cl + SiH3SiH2Cl", "note": "Its own record has doubts.", "ωB97M-V": -12.4, "PW6B95-D3(BJ)": 4.1, "PBE0-D3(BJ)": 5.7, "r²SCAN-D4": 24.1}, {"member": "CrO2Cl2 + Si2H6 → CrO2(SiH3)Cl + SiH3Cl", "note": "Its own record has doubts.", "ωB97M-V": -71.6, "PW6B95-D3(BJ)": -49.8, "PBE0-D3(BJ)": -39.4, "r²SCAN-D4": -14.9}, {"member": "CrO2Cl2 + SiH(CH3)3 → CrH(O)2Cl + SiCl(CH3)3", "note": "Its own record has doubts.", "ωB97M-V": -42.5, "PW6B95-D3(BJ)": -24.1, "PBE0-D3(BJ)": -23.7, "r²SCAN-D4": -6.5}, {"member": "CrO2Cl2 + SiH2Cl2 → CrH(O)2Cl + SiHCl3", "note": "Its own record has doubts.", "ωB97M-V": -21.4, "PW6B95-D3(BJ)": -4.2, "PBE0-D3(BJ)": -3.0, "r²SCAN-D4": 13.5}, {"member": "CrO2Cl2 + SiH2Cl2 → CrO2(SiHCl2)Cl + HCl", "note": "Its own record has doubts.", "ωB97M-V": 23.9, "PW6B95-D3(BJ)": 38.1, "PBE0-D3(BJ)": 39.3, "r²SCAN-D4": 69.9}, {"member": "CrO2Cl2 + SiH2I2 → CrO2ClI + SiH2ClI", "ωB97M-V": -25.0, "PW6B95-D3(BJ)": -27.0, "PBE0-D3(BJ)": -23.6, "r²SCAN-D4": -23.6}, {"member": "CrO2Cl2 + SiH3N(CH3)2 → CrO2(N(CH3)2)Cl + SiH3Cl", "ωB97M-V": -66.2, "PW6B95-D3(BJ)": -67.3, "PBE0-D3(BJ)": -69.2, "r²SCAN-D4": -69.3}, {"member": "CrO2Cl2 + SiH4 → CrO2(SiH3)Cl + HCl", "note": "Its own record has doubts.", "ωB97M-V": 21.2, "PW6B95-D3(BJ)": 37.2, "PBE0-D3(BJ)": 38.5, "r²SCAN-D4": 70.6}, {"member": "CrO2Cl2 + SiHCl3 → CrO2(SiCl3)Cl + HCl", "note": "Its own record has doubts.", "ωB97M-V": 31.3, "PW6B95-D3(BJ)": 44.4, "PBE0-D3(BJ)": 44.9, "r²SCAN-D4": 73.9}, {"member": "CrO2Cl2 + Zn(C2H5)2 → CrO2(C2H5)Cl + Zn(C2H5)Cl", "note": "Its own record has doubts.", "ωB97M-V": -109.3, "PW6B95-D3(BJ)": -102.3, "PBE0-D3(BJ)": -99.7, "r²SCAN-D4": -87.6}], "agreement": {"margin": 4.0, "all methods": {"on_each_member's_sign": {"agree": 23, "disagree": 4}, "on_each_pair's_order": {"agree": 275, "disagree": 36, "too_close_to_tell": 40}}, "PW6B95-D3(BJ) against ωB97M-V": {"on_each_member's_sign": {"agree": 26, "disagree": 1}, "on_each_pair's_order": {"agree": 307, "disagree": 7, "too_close_to_tell": 37}, "mean_difference": 8.36, "mean_absolute_difference_as_percent_of_the_mean_size": 20.1, "mean_absolute_difference_in_changes_between_members_as_percent_of_their_mean_size": 17.6}, "PBE0-D3(BJ) against ωB97M-V": {"on_each_member's_sign": {"agree": 25, "disagree": 1, "too_close_to_tell": 1}, "on_each_pair's_order": {"agree": 305, "disagree": 7, "too_close_to_tell": 39}, "mean_difference": 9.71, "mean_absolute_difference_as_percent_of_the_mean_size": 23.4, "mean_absolute_difference_in_changes_between_members_as_percent_of_their_mean_size": 21.3}, "r²SCAN-D4 against ωB97M-V": {"on_each_member's_sign": {"agree": 23, "disagree": 4}, "on_each_pair's_order": {"agree": 277, "disagree": 34, "too_close_to_tell": 40}, "mean_difference": 18.7, "mean_absolute_difference_as_percent_of_the_mean_size": 46.4, "mean_absolute_difference_in_changes_between_members_as_percent_of_their_mean_size": 46.1}}}, {"quantity": "the enthalpy of the fastest path's highest saddle over the free reactants at 298 K, in kJ/mol", "methods_and_checks": ["Single points in def2-TZVPD in PySCF, on ωB97X-D3(BJ) structures (or in a few cases ωB97X-V's) that the learned potential OrbMol-v2 proposed, with harmonic thermal terms. Each is one reaction of free molecules in the gas, which was listed by rule, and the pair may react faster in another way. Against measurements on small molecules, ωB97M-V missed three of our five marks. Its reaction enthalpies are off by 7 kJ/mol on average (8%) in 27 cases with no transition metal, which passed, and by 20 (24%) in 14 with one, which missed. Its 16 rates of abstraction are off threefold on average, which passed. Its 12 other rates are off twentyfold, and their changes between like cases by 106%, which missed. The worst are its only two of transition metals: Ti(NMe2)4 with NH3 is ten million times too slow, for no known reason, and Fe(CO)4 with H2, which changes spin, 20,000 times too fast. Its 20 activation energies are off by 7 kJ/mol (42%), which missed. In that order CCSD(T), which lacks that Ti case, is off by 6%, 16%, elevenfold, eightfold and 21%. Four more cases have no calculated rate. Nearly all the rates are of silanes and germanes, and none is of Mo, W, Ru, Rh or Ir, nor of an exchange between centres, a silylation, an addition to an oxo or a transfer of O."], "members": [{"member": "CrO2Cl2 + (CH3)2NNH2 → CrO2(CH3N(CH3)NH)Cl + HCl", "note": "Its own record has doubts.", "ωB97M-V": 22.6, "PW6B95-D3(BJ)": 19.9, "PBE0-D3(BJ)": 13.3, "r²SCAN-D4": 8.8}, {"member": "CrO2Cl2 + (CH3)3CNH2 → CrO2((CH3)3CNH)Cl + HCl", "ωB97M-V": 38.6, "PW6B95-D3(BJ)": 39.3, "PBE0-D3(BJ)": 27.5, "r²SCAN-D4": 24.8}, {"member": "CrO2Cl2 + Al(CH3)3 → CrO2(CH3)Cl + Al(CH3)2Cl", "note": "Its own record has doubts.", "ωB97M-V": 6.0, "PW6B95-D3(BJ)": -6.7, "PBE0-D3(BJ)": -2.6, "r²SCAN-D4": -12.2}, {"member": "CrO2Cl2 + Al(N(CH3)2)3 → CrO2(N(CH3)2)Cl + Al(N(CH3)2)2Cl", "note": "Its own record has doubts.", "ωB97M-V": -22.2, "PW6B95-D3(BJ)": -33.0, "PBE0-D3(BJ)": -32.1, "r²SCAN-D4": -47.5}, {"member": "CrO2Cl2 + AlH(CH3)2 → CrH(O)2Cl + Al(CH3)2Cl", "note": "Its own record has doubts.", "ωB97M-V": -17.2, "PW6B95-D3(BJ)": -21.4, "PBE0-D3(BJ)": -20.7, "r²SCAN-D4": -23.6}, {"member": "CrO2Cl2 + AlH3 → CrH(O)2Cl + AlH2Cl", "note": "Its own record has doubts.", "ωB97M-V": -15.8, "PW6B95-D3(BJ)": -20.7, "PBE0-D3(BJ)": -20.7, "r²SCAN-D4": -23.2}, {"member": "CrO2Cl2 + BH3 → CrH(O)2Cl + BH2Cl", "note": "Its own record has doubts.", "ωB97M-V": -11.5, "PW6B95-D3(BJ)": -17.6, "PBE0-D3(BJ)": -20.7, "r²SCAN-D4": -20.0}, {"member": "CrO2Cl2 + CH3CH(CH3)OH → CrO2(CH3CH(CH3)O)Cl + HCl", "ωB97M-V": 48.2, "PW6B95-D3(BJ)": 50.4, "PBE0-D3(BJ)": 41.8, "r²SCAN-D4": 30.8}, {"member": "CrO2Cl2 + CH3OH → CrO2(CH3O)Cl + HCl", "ωB97M-V": 58.3, "PW6B95-D3(BJ)": 61.0, "PBE0-D3(BJ)": 52.4, "r²SCAN-D4": 40.5}, {"member": "CrO2Cl2 + H2O2 → CrO2(OOH)Cl + HCl", "ωB97M-V": 70.5, "PW6B95-D3(BJ)": 70.4, "PBE0-D3(BJ)": 66.5, "r²SCAN-D4": 46.3}, {"member": "CrO2Cl2 + HCOOH → CrO2(HCOO)Cl + HCl", "ωB97M-V": 58.3, "PW6B95-D3(BJ)": 61.6, "PBE0-D3(BJ)": 54.2, "r²SCAN-D4": 43.9}, {"member": "CrO2Cl2 + HI → CrO2ClI + HCl", "ωB97M-V": 82.6, "PW6B95-D3(BJ)": 69.7, "PBE0-D3(BJ)": 63.1, "r²SCAN-D4": 62.1}, {"member": "CrO2Cl2 + HN(CH3)2 → CrO2(N(CH3)2)Cl + HCl", "ωB97M-V": 29.4, "PW6B95-D3(BJ)": 33.9, "PBE0-D3(BJ)": 19.2, "r²SCAN-D4": 12.5}, {"member": "CrO2Cl2 + N2H4 → CrO2(NH2NH)Cl + HCl", "note": "Its own record has doubts.", "ωB97M-V": 16.6, "PW6B95-D3(BJ)": 15.7, "PBE0-D3(BJ)": 9.6, "r²SCAN-D4": 5.3}, {"member": "CrO2Cl2 + Si2Cl6 → CrO2(SiCl3)Cl + SiCl4", "note": "Its own record has doubts.", "ωB97M-V": 216.1, "PW6B95-D3(BJ)": 192.5, "PBE0-D3(BJ)": 208.2, "r²SCAN-D4": 213.0}, {"member": "CrO2Cl2 + Si2H6 → CrH(O)2Cl + SiH3SiH2Cl", "note": "Its own record has doubts.", "ωB97M-V": 97.7, "PW6B95-D3(BJ)": 93.8, "PBE0-D3(BJ)": 90.6, "r²SCAN-D4": 99.8}, {"member": "CrO2Cl2 + Si2H6 → CrO2(SiH3)Cl + SiH3Cl", "note": "Its own record has doubts.", "ωB97M-V": 137.1, "PW6B95-D3(BJ)": 126.3, "PBE0-D3(BJ)": 133.0, "r²SCAN-D4": 147.1}, {"member": "CrO2Cl2 + SiH(CH3)3 → CrH(O)2Cl + SiCl(CH3)3", "note": "Its own record has doubts.", "ωB97M-V": 65.3, "PW6B95-D3(BJ)": 64.5, "PBE0-D3(BJ)": 61.6, "r²SCAN-D4": 70.7}, {"member": "CrO2Cl2 + SiH2Cl2 → CrH(O)2Cl + SiHCl3", "note": "Its own record has doubts.", "ωB97M-V": 101.8, "PW6B95-D3(BJ)": 94.0, "PBE0-D3(BJ)": 89.9, "r²SCAN-D4": 95.5}, {"member": "CrO2Cl2 + SiH2I2 → CrO2ClI + SiH2ClI", "ωB97M-V": 101.3, "PW6B95-D3(BJ)": 87.8, "PBE0-D3(BJ)": 90.1, "r²SCAN-D4": 99.8}, {"member": "CrO2Cl2 + SiH3N(CH3)2 → CrO2(N(CH3)2)Cl + SiH3Cl", "ωB97M-V": 24.8, "PW6B95-D3(BJ)": 23.9, "PBE0-D3(BJ)": 23.3, "r²SCAN-D4": 24.0}, {"member": "CrO2Cl2 + SiH4 → CrO2(SiH3)Cl + HCl", "note": "Its own record has doubts.", "ωB97M-V": 153.9, "PW6B95-D3(BJ)": 153.2, "PBE0-D3(BJ)": 142.5, "r²SCAN-D4": 160.4}, {"member": "CrO2Cl2 + Zn(C2H5)2 → CrO2(C2H5)Cl + Zn(C2H5)Cl", "note": "Its own record has doubts.", "ωB97M-V": 27.5, "PW6B95-D3(BJ)": 10.2, "PBE0-D3(BJ)": 15.6, "r²SCAN-D4": 2.2}], "agreement": {"margin": 4.0, "all methods": {"on_each_member's_sign": {"agree": 21, "disagree": 1, "too_close_to_tell": 1}, "on_each_pair's_order": {"agree": 231, "disagree": 7, "too_close_to_tell": 15}}, "PW6B95-D3(BJ) against ωB97M-V": {"on_each_member's_sign": {"agree": 22, "disagree": 1}, "on_each_pair's_order": {"agree": 238, "disagree": 2, "too_close_to_tell": 13}, "mean_difference": -5.27, "mean_absolute_difference_as_percent_of_the_mean_size": 10.4, "mean_absolute_difference_in_changes_between_members_as_percent_of_their_mean_size": 12.4}, "PBE0-D3(BJ) against ωB97M-V": {"on_each_member's_sign": {"agree": 22, "disagree": 0, "too_close_to_tell": 1}, "on_each_pair's_order": {"agree": 238, "disagree": 1, "too_close_to_tell": 14}, "mean_difference": -8.01, "mean_absolute_difference_as_percent_of_the_mean_size": 12.9, "mean_absolute_difference_in_changes_between_members_as_percent_of_their_mean_size": 6.7}, "r²SCAN-D4 against ωB97M-V": {"on_each_member's_sign": {"agree": 21, "disagree": 1, "too_close_to_tell": 1}, "on_each_pair's_order": {"agree": 234, "disagree": 5, "too_close_to_tell": 14}, "mean_difference": -9.95, "mean_absolute_difference_as_percent_of_the_mean_size": 19.5, "mean_absolute_difference_in_changes_between_members_as_percent_of_their_mean_size": 18.1}}}]}